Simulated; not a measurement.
{"property": "local vibrational modes of a defect", "host": "wurtzite GaN", "formula": "GaN", "defect": "B on a site of Ga paired with Zn on a site of Ga", "symbol": "B_Ga–Zn_Ga", "charge": "-1", "space_group_of_the_host": "P6_3mc", "series": ["Local modes of B on a site of Ga paired with another defect, in wurtzite GaN", "Local modes of B_Ga–Zn_Ga in wurtzite GaN, by charge", "Local modes of B_Ga–Zn_Ga(-1) across hosts"], "method": "Every value is calculated by DFT, and not measured, in the plane-wave PAW program VASP 6.6.1, and is in the meta-GGA r²SCAN unless it's under another method's name. The cell has 72 sites, on the lattice of r²SCAN in our DFT code, with one mean-value k-point, a cutoff of 500 eV and the PAW files B_GW, Ga_d_GW, N_GW_new and Zn_GW. Its charge has a uniform background, and its forces no correction for that. Each run began with a rough one in PBEsol, from neutral atoms, whose mismatch in charge can set off a BRMIX warning there. The form and spin that it starts from were the lowest at this charge in HSE06, in a search of many sites, shapes and spins in our DFT code, on an earlier build, in which this charge is stable for some Fermi levels. That leaves out states whose carrier spreads into the host's bands. Such a search misses a lower form in about 4% of cases. r²SCAN relaxed that start, and moved the light atom (B#1) by ±0.02 Å along three axes. The other force constants began as the perfect supercell's in r²SCAN, with guessed springs for new bonds. Those that a local mode needs were then calculated, by further moves along it, until at least 95% of it lay along calculated moves. That analysis is by our own code. To compare methods, the screened hybrid HSE06 and the GGAs PBEsol and RPBE were each set to relax the defect in that cell, and to move it there along the highest of those modes, up to three (only the highest of a degenerate set), allowing for a small change in their shape. As a check, r²SCAN did the same in a larger cell, of 156 sites. All keep that one lattice. Each method's own would change its values. There is no dispersion term, spin–orbit coupling, temperature or zero-point expansion of the lattice.", "lab_check": "For modes of heavier atoms, r²SCAN passed a check against 45 measured lines in semiconductors, with none in an oxide. It found no mode for one. Its harmonic values of the rest were 2.0% off on average and 9% at worst, and its changes between defects in one host were 8% off, with the right sign in 269 of the 270 that were over 3%. HSE06 was about 2% off, and PBEsol and RPBE 3 to 4% too low. Over both H and heavier atoms, 45 isotope shifts were 4.6% off. Most of the measured lines were read in abstracts, reviews and tables, and no mode in a gap of the host's bands was among them.", "known_error": "In 95 defects in oxides, nitrides and other crystals with wide gaps, a cell of about twice this size changed local modes by 0.5% on average and 2.6% at most, but for one that relaxed otherwise. A 2×2×2 k-mesh changed those of about 120 defects by 0.2% on average and 3% at most. Harder PAW files at 950 eV changed 115 defects' modes by 0.5% on average and 7% at most. Moving every atom changed three defects' by at most 0.2%. A mode near a band's edge can count as local in one cell and not in another, and one can be missed if it's weakly localised, above all in a gap, or if it lies mostly on a displaced neighbour. Under 1,000 cm⁻¹ HSE06's values, which come from its forces, are now and then rough. ", "definitions": "A local mode here lies outside the perfect crystal's phonon bands (over 1% above their top, or in a gap and 2.5% clear of them), and has at least 30% of its kinetic energy on the light atoms and their neighbours. The defect's other atoms may have modes of their own, which are given apart, and only where they were calculated and lie over 2% above the bands. The point group is that of the atoms within about 3 Å of the defect, to 0.05 Å. Modes that it makes degenerate are given as one, at their mean, since the cell's shape and its k-points can split them, and can lower the point group too. Wavenumbers are harmonic unless they're called anharmonic, and are for each element's commonest isotope. Whether a mode shows in infrared absorption or Raman scattering isn't calculated. A light atom's force constants and own wavenumbers are with every other atom held, along its three principal axes, and aren't lines of a spectrum. Its quartiles are those of the wavenumbers among which its kinetic energy along that axis is shared once all atoms move. Inside the host's bands these are rough, since they rest mostly on the perfect crystal's force constants, and are no sharp lines. A small v is a vacancy.", "notes": ["r²SCAN in the larger cell has no value for a mode that may mix strongly with others in that method, or that it found unstable."], "structure_in_r²SCAN": {"shape": "One B lies on a 4-fold site of Ga, with 4 N at 1.60 to 1.70 Å. One Zn lies on a 4-fold site of Ga, with 4 N at 2.01 to 2.08 Å. Those two atoms are 3.12 Å apart.", "point_group": "C1", "atoms_Å": {"B#1": "0.000 0.000 0.000", "N#2": "-0.036 1.504 -0.546", "N#3": "-1.350 -0.828 -0.534", "N#4": "1.377 -0.800 -0.537", "N#5": "0.015 -0.011 1.699", "Zn#6": "1.578 2.688 0.020", "N#7": "0.023 -0.017 -3.259", "N#8": "1.620 2.752 2.038", "N#9": "1.607 4.626 -0.630"}, "largest_force_left_eV/Å": 0.006}, "electrons_in_r²SCAN": {"net_spin_μB": 0, "least_gap_within_one_spin_at_the_k_point_eV": 3.38, "energies_of_other_net_spins_above_it_unrelaxed_eV": {"2 μB": 3.37}}, "top_of_the_host's_phonon_bands_in_r²SCAN": "742 cm⁻¹, from the force constants of a perfect cell of 156 sites. Those lack the long-range field of the longest longitudinal optical waves, which may lie higher, or in a gap. Without that field a gap among the optical bands can also close, and a mode in it then isn't listed.", "local_modes": [{"r²SCAN_wavenumber_cm⁻¹": 796, "degeneracy": 1, "lies": "7% above the host's phonon bands", "shares_of_its_kinetic_energy": {"B#1": 0.49, "N#2": 0.14, "N#5": 0.07, "N#3": 0.07, "N#4": 0.06}, "moves_for_a_longest_of_1": {"B#1": "0.04 -0.94 0.34", "N#2": "-0.06 0.43 -0.19", "N#3": "-0.18 0.21 -0.18", "N#4": "0.17 0.19 -0.19", "N#5": "-0.02 0.31 0.13", "N#7": "-0.01 0.11 0.02", "N#8": "-0.04 0.03 -0.05", "N#9": "-0.09 -0.08 -0.02"}, "changes_of_bonds_with_those_moves": {"B#1–N#2": 1.47, "B#1–N#3": -0.23, "B#1–N#4": -0.26, "B#1–N#5": -0.22}, "direction_of_B#1's_move": "70° from the c axis", "isotopes_in_r²SCAN": [{"change": "¹⁰B in place of ¹¹B at B#1", "wavenumber_cm⁻¹": 817, "shift_cm⁻¹": 20.3}, {"change": "¹⁵N in place of ¹⁴N at N#2", "wavenumber_cm⁻¹": 793, "shift_cm⁻¹": -3.3}], "by_method_cm⁻¹": {"r²SCAN": 796, "HSE06": 814, "PBEsol": 787, "RPBE": 800, "r²SCAN in the larger cell": 807}, "methods'_range_as_%_of_their_mean": 3.4}, {"r²SCAN_wavenumber_cm⁻¹": 763, "degeneracy": 1, "lies": "3% above the host's phonon bands, but so near them that the longest longitudinal optical waves, which the cell lacks, may reach it", "shares_of_its_kinetic_energy": {"B#1": 0.29, "N#2": 0.2, "N#3": 0.12, "N#7": 0.07, "N#5": 0.05, "N#4": 0.05}, "moves_for_a_longest_of_1": {"B#1": "-0.57 0.26 0.78", "N#2": "0.38 -0.24 -0.57", "N#3": "0.29 -0.13 -0.47", "N#4": "-0.12 0.14 -0.30", "N#5": "0.32 -0.17 0.10", "N#7": "0.10 -0.04 0.41", "N#8": "0.18 0.12 0.00"}, "changes_of_bonds_with_those_moves": {"B#1–N#3": -0.1, "B#1–N#4": 0.77, "B#1–N#5": -0.67}, "direction_of_B#1's_move": "39° from the c axis", "isotopes_in_r²SCAN": [{"change": "¹⁰B in place of ¹¹B at B#1", "wavenumber_cm⁻¹": 774, "shift_cm⁻¹": 11.8}], "by_method_cm⁻¹": {"r²SCAN": 763, "HSE06": 774, "PBEsol": 744, "RPBE": 753, "r²SCAN in the larger cell": 765}, "methods'_range_as_%_of_their_mean": 4.0}, {"r²SCAN_wavenumber_cm⁻¹": 751, "degeneracy": 1, "lies": "1% above the host's phonon bands, but so near them that the longest longitudinal optical waves, which the cell lacks, may reach it", "shares_of_its_kinetic_energy": {"B#1": 0.27, "N#5": 0.13, "N#4": 0.1, "N#8": 0.08, "N#2": 0.07, "N#7": 0.03}, "moves_for_a_longest_of_1": {"B#1": "0.84 0.30 0.46", "N#2": "-0.36 0.01 -0.28", "N#3": "-0.07 0.04 -0.11", "N#4": "-0.24 -0.31 -0.38", "N#5": "-0.56 -0.21 0.11", "N#7": "-0.19 -0.10 0.19", "N#8": "0.12 0.47 0.07"}, "changes_of_bonds_with_those_moves": {"B#1–N#3": 1.05, "B#1–N#4": -0.32, "B#1–N#5": -0.35}, "direction_of_B#1's_move": "63° from the c axis", "isotopes_in_r²SCAN": [{"change": "¹⁰B in place of ¹¹B at B#1", "wavenumber_cm⁻¹": 762, "shift_cm⁻¹": 11.2}], "by_method_cm⁻¹": {"r²SCAN": 751, "HSE06": 763, "PBEsol": 734, "RPBE": 744}, "methods'_range_as_%_of_their_mean": 3.9}, {"r²SCAN_wavenumber_cm⁻¹": 517, "degeneracy": 1, "lies": "in the gap between the host's phonon bands, from 342 to 538 cm⁻¹", "motion": "It's mostly a motion of other atoms, with under a tenth of its kinetic energy on B#1.", "shares_of_its_kinetic_energy": {"N#2": 0.23, "N#4": 0.18, "N#3": 0.14, "N#9": 0.09, "N#5": 0.08, "N#8": 0.04, "B#1": 0.03}, "moves_for_a_longest_of_1": {"B#1": "-0.18 0.36 0.05", "N#2": "-0.86 -0.16 -0.48", "N#3": "0.65 -0.13 0.43", "N#4": "0.80 0.39 0.01", "N#5": "0.14 0.55 0.11", "Zn#6": "0.01 0.07 0.04", "N#8": "0.00 0.03 -0.42", "N#9": "0.01 -0.60 0.14"}, "changes_of_bonds_with_those_moves": {"B#1–N#2": -0.3, "B#1–N#3": -0.55, "B#1–N#4": 0.8}, "isotopes_in_r²SCAN": [{"change": "¹⁰B in place of ¹¹B at B#1", "wavenumber_cm⁻¹": 517, "shift_cm⁻¹": 0.5}]}, {"r²SCAN_wavenumber_cm⁻¹": 514, "degeneracy": 1, "lies": "in the gap between the host's phonon bands, from 342 to 538 cm⁻¹", "motion": "It mainly stretches N#5–B#1.", "shares_of_its_kinetic_energy": {"N#5": 0.34, "B#1": 0.28, "N#4": 0.1, "N#3": 0.06}, "moves_for_a_longest_of_1": {"B#1": "0.12 -0.23 -0.96", "N#2": "0.04 -0.04 -0.19", "N#3": "0.39 0.14 -0.04", "N#4": "-0.48 0.23 -0.01", "N#5": "0.08 0.00 0.98", "N#9": "-0.01 -0.07 0.04"}, "changes_of_bonds_with_those_moves": {"B#1–N#3": -0.7, "B#1–N#4": -1.02, "B#1–N#5": 1.94}, "direction_of_B#1's_move": "15° from the c axis", "isotopes_in_r²SCAN": [{"change": "¹⁰B in place of ¹¹B at B#1", "wavenumber_cm⁻¹": 521, "shift_cm⁻¹": 7.2}, {"change": "¹⁵N in place of ¹⁴N at N#5", "wavenumber_cm⁻¹": 507, "shift_cm⁻¹": -6.6}]}, {"r²SCAN_wavenumber_cm⁻¹": 466, "degeneracy": 1, "lies": "in the gap between the host's phonon bands, from 342 to 538 cm⁻¹", "shares_of_its_kinetic_energy": {"B#1": 0.21, "N#4": 0.17, "N#2": 0.15, "N#3": 0.14, "N#5": 0.11}, "moves_for_a_longest_of_1": {"B#1": "0.61 -0.76 0.22", "N#2": "0.32 -0.65 0.21", "N#3": "0.49 -0.52 0.16", "N#4": "0.60 -0.53 0.10", "N#5": "0.37 -0.48 0.19", "N#8": "-0.02 -0.02 0.12", "N#9": "-0.01 -0.13 0.05"}, "changes_of_bonds_with_those_moves": {"B#1–N#2": 0.11}, "direction_of_B#1's_move": "77° from the c axis", "isotopes_in_r²SCAN": [{"change": "¹⁰B in place of ¹¹B at B#1", "wavenumber_cm⁻¹": 470, "shift_cm⁻¹": 4.2}]}, {"r²SCAN_wavenumber_cm⁻¹": 461, "degeneracy": 1, "lies": "in the gap between the host's phonon bands, from 342 to 538 cm⁻¹", "shares_of_its_kinetic_energy": {"B#1": 0.23, "N#5": 0.18, "N#4": 0.14, "N#3": 0.13, "N#2": 0.11}, "moves_for_a_longest_of_1": {"B#1": "0.38 -0.03 -0.93", "N#2": "0.23 0.10 -0.55", "N#3": "0.23 -0.02 -0.62", "N#4": "0.31 -0.04 -0.62", "N#5": "0.19 -0.06 -0.76", "N#7": "0.02 0.00 -0.11", "N#8": "0.00 0.02 -0.09", "N#9": "0.01 0.06 -0.04"}, "changes_of_bonds_with_those_moves": {"B#1–N#4": -0.15, "B#1–N#5": 0.16}, "direction_of_B#1's_move": "22° from the c axis", "isotopes_in_r²SCAN": [{"change": "¹⁰B in place of ¹¹B at B#1", "wavenumber_cm⁻¹": 466, "shift_cm⁻¹": 4.3}]}, {"r²SCAN_wavenumber_cm⁻¹": 431, "degeneracy": 1, "lies": "in the gap between the host's phonon bands, from 342 to 538 cm⁻¹", "shares_of_its_kinetic_energy": {"N#2": 0.36, "B#1": 0.21, "N#3": 0.13, "N#4": 0.07, "N#5": 0.05, "Zn#6": 0.03}, "moves_for_a_longest_of_1": {"B#1": "0.62 0.53 0.25", "N#2": "0.74 0.62 0.26", "N#3": "0.41 0.43 0.12", "N#4": "0.33 0.28 0.13", "N#5": "0.25 0.25 0.13", "Zn#6": "-0.09 -0.08 -0.03", "N#8": "0.01 0.04 0.15", "N#9": "0.03 0.10 -0.01"}, "changes_of_bonds_with_those_moves": {"B#1–N#3": 0.26, "B#1–N#5": -0.13}, "direction_of_B#1's_move": "73° from the c axis", "isotopes_in_r²SCAN": [{"change": "¹⁰B in place of ¹¹B at B#1", "wavenumber_cm⁻¹": 435, "shift_cm⁻¹": 3.8}, {"change": "¹⁵N in place of ¹⁴N at N#2", "wavenumber_cm⁻¹": 425, "shift_cm⁻¹": -5.7}]}], "light_atoms_in_r²SCAN": [{"atom": "B#1", "neighbours_Å": {"N#2": 1.601, "N#3": 1.671, "N#4": 1.68, "N#5": 1.699}, "principal_axes": [{"axis": "0.01 -0.96 0.29", "force_constant_eV/Å²": 18.6, "own_wavenumber_cm⁻¹": 678, "quartiles_cm⁻¹": [520, 740, 800]}, {"axis": "0.98 -0.05 -0.18", "force_constant_eV/Å²": 14.7, "own_wavenumber_cm⁻¹": 602, "quartiles_cm⁻¹": [470, 560, 750]}, {"axis": "0.18 0.29 0.94", "force_constant_eV/Å²": 14.0, "own_wavenumber_cm⁻¹": 588, "quartiles_cm⁻¹": [460, 510, 750]}]}], "bonds_by_method_Å": {"B#1–N#2": {"r²SCAN": 1.601, "HSE06": 1.603, "PBEsol": 1.605, "RPBE": 1.6, "r²SCAN in the larger cell": 1.593}}, "host_crystal": {"primitive_cell_Å": ["3.1839 0.0000 0.0000", "-1.5920 2.7574 0.0000", "0.0000 0.0000 5.1846"], "supercell_matrices": {"72 sites": [[-2, 1, 1], [2, -1, 1], [3, 3, 1]]}}, "run_times": ["r²SCAN relaxation, force constants and local modes, in VASP, in the small cell (72 atoms): 7,898 s on 16 vCPUs (AMD EPYC).", "HSE06 relaxation and displacements, in VASP, in the small cell (72 atoms): 1,992 s on 32 vCPUs (Intel Xeon).", "PBEsol relaxation and displacements, in VASP, in the small cell (72 atoms): 700 s on 16 vCPUs (AMD EPYC).", "RPBE relaxation and displacements, in VASP, in the small cell (72 atoms): 664 s on 16 vCPUs (AMD EPYC).", "r²SCAN relaxation and displacements, in VASP, in the main cell (156 atoms): 6,657 s on 16 vCPUs (AMD EPYC).", "r²SCAN single point at another spin, in VASP, in the small cell (72 atoms): 221 s on 16 vCPUs (AMD EPYC)."]}